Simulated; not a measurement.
{"property": "local vibrational modes of a defect", "host": "monoclinic HfO₂", "formula": "HfO2", "defect": "Ti on a site of Hf paired with an interstitial N", "symbol": "Ti_Hf–N_i", "charge": "+3", "space_group_of_the_host": "P2_1/c", "series": ["Local modes of an interstitial N paired with another defect, in monoclinic HfO₂", "Local modes of Ti_Hf–N_i in monoclinic HfO₂, by charge", "Local modes of Ti_Hf–N_i(+3) across hosts"], "method": "Every value is calculated by DFT, and not measured, in the plane-wave PAW program VASP 6.6.1, and is in the meta-GGA r²SCAN unless it's under another method's name. The cell has 144 sites, on the lattice of r²SCAN in our DFT code, with one mean-value k-point, a cutoff of 500 eV and the PAW files Hf_sv_GW, N_GW_new, O_GW_new and Ti_sv_GW. Its charge has a uniform background, and its forces no correction for that. Each run began with a rough one in PBEsol, from neutral atoms, whose mismatch in charge can set off a BRMIX warning there. The form and spin that it starts from were the lowest at this charge in HSE06, in a search of many sites, shapes and spins in our DFT code, on an earlier build, in which this charge is stable for some Fermi levels. That leaves out states whose carrier spreads into the host's bands. Such a search misses a lower form in about 4% of cases. r²SCAN relaxed that start, and moved the light atom (N#1) by ±0.02 Å along three axes. The other force constants began as the perfect supercell's in r²SCAN, with guessed springs for new bonds. Those that a local mode needs were then calculated, by further moves along it, until at least 95% of it lay along calculated moves. That analysis is by our own code. To compare methods, r²SCAN, the screened hybrid HSE06 and the GGAs PBEsol and RPBE were each set to relax the defect in a cell of 96 sites with one k-point, and to move it there along the highest of those modes, up to three (only the highest of a degenerate set), allowing for a small change in their shape. All keep that one lattice. Each method's own would change its values. There is no dispersion term, spin–orbit coupling, temperature or zero-point expansion of the lattice.", "lab_check": "For modes of heavier atoms, r²SCAN passed a check against 45 measured lines in semiconductors, with none in an oxide. It found no mode for one. Its harmonic values of the rest were 2.0% off on average and 9% at worst, and its changes between defects in one host were 8% off, with the right sign in 269 of the 270 that were over 3%. HSE06 was about 2% off, and PBEsol and RPBE 3 to 4% too low. Over both H and heavier atoms, 45 isotope shifts were 4.6% off. Most of the measured lines were read in abstracts, reviews and tables, and no mode in a gap of the host's bands was among them.", "known_error": "Most defects' modes in such crystals differ by under 3% between this cell and a smaller one. But among those for which the smaller was given up, as here, they differed by up to 15%, and no cell larger than this one was tried. Harder PAW files at 950 eV changed 115 defects' modes by 0.5% on average and 7% at most. Moving every atom changed three defects' by at most 0.2%. A mode near a band's edge can count as local in one cell and not in another, and one can be missed if it's weakly localised, above all in a gap, or if it lies mostly on a displaced neighbour. Under 1,000 cm⁻¹ HSE06's values, which come from its forces, are now and then rough. ", "definitions": "A local mode here lies outside the perfect crystal's phonon bands (over 1% above their top, or in a gap and 2.5% clear of them), and has at least 30% of its kinetic energy on the light atoms and their neighbours. The defect's other atoms may have modes of their own, which are given apart, and only where they were calculated and lie over 2% above the bands. The point group is that of the atoms within about 3 Å of the defect, to 0.05 Å. Modes that it makes degenerate are given as one, at their mean, since the cell's shape and its k-points can split them, and can lower the point group too. Wavenumbers are harmonic unless they're called anharmonic, and are for each element's commonest isotope. Whether a mode shows in infrared absorption or Raman scattering isn't calculated. A light atom's force constants and own wavenumbers are with every other atom held, along its three principal axes, and aren't lines of a spectrum. Its quartiles are those of the wavenumbers among which its kinetic energy along that axis is shared once all atoms move. Inside the host's bands these are rough, since they rest mostly on the perfect crystal's force constants, and are no sharp lines. A small v is a vacancy.", "notes": ["In the search r²SCAN preferred a somewhat different structure, so in r²SCAN this one may be metastable.", "A smaller cell, of 96 sites, was tried first and given up. A light atom's bond came out 3.0% off the search's."], "structure_in_r²SCAN": {"shape": "One N lies 0.96 Å from a 7-fold site of Hf, with 3 O at 1.40 to 1.44 Å, 1 Ti at 2.30 Å and 2 Hf at 2.83 to 2.88 Å. One Ti lies between the sites, with 6 O at 1.83 to 2.35 Å and 1 N at 2.30 Å. Those two atoms are 2.30 Å apart.", "point_group": "C1", "atoms_Å": {"N#1": "0.000 0.000 0.000", "O#2": "-0.845 0.430 -1.024", "O#3": "1.075 0.939 -0.127", "O#4": "0.595 -1.261 -0.373", "Ti#5": "-1.146 -0.249 1.982", "Hf#6": "2.427 -0.447 -1.393", "Hf#7": "0.126 2.240 -1.806"}, "largest_force_left_eV/Å": 0.005}, "electrons_in_r²SCAN": {"net_spin_μB": 0, "least_gap_within_one_spin_at_the_k_point_eV": 3.4, "energies_of_other_net_spins_above_it_unrelaxed_with_96_sites_eV": {"2 μB": 3.87}}, "top_of_the_host's_phonon_bands_in_r²SCAN": "820 cm⁻¹, from the force constants of a perfect cell of 144 sites. Those lack the long-range field of the longest longitudinal optical waves, which may lie higher, or in a gap. Without that field a gap among the optical bands can also close, and a mode in it then isn't listed.", "local_modes": [{"r²SCAN_wavenumber_cm⁻¹": 994, "degeneracy": 1, "lies": "21% above the host's phonon bands", "shares_of_its_kinetic_energy": {"N#1": 0.71, "O#2": 0.13, "O#4": 0.08, "O#3": 0.07}, "moves_for_a_longest_of_1": {"N#1": "0.34 0.13 -0.93", "O#2": "0.07 -0.13 0.38", "O#3": "-0.19 -0.13 0.19", "O#4": "-0.14 0.16 0.22"}, "changes_of_bonds_with_those_moves": {"N#1–O#2": -0.88, "N#1–O#3": -0.67, "N#1–O#4": -0.52, "N#1–Ti#5": 1.02, "N#1–Hf#6": -0.73, "N#1–Hf#7": -0.7}, "isotopes_in_r²SCAN": [{"change": "¹⁵N in place of ¹⁴N at N#1", "wavenumber_cm⁻¹": 971, "shift_cm⁻¹": -23.5}], "by_method_with_96_sites_cm⁻¹": {"r²SCAN": 996, "HSE06": 1061, "PBEsol": 975, "RPBE": 967, "r²SCAN on a shifted 2×2×2 k-mesh": 996}, "methods'_range_as_%_of_their_mean": 9.4}, {"r²SCAN_wavenumber_cm⁻¹": 855, "degeneracy": 1, "lies": "4% above the host's phonon bands, but so near them that the longest longitudinal optical waves, which the cell lacks, may reach it", "shares_of_its_kinetic_energy": {"N#1": 0.47, "O#2": 0.2, "O#4": 0.05, "O#3": 0.02}, "moves_for_a_longest_of_1": {"N#1": "0.93 0.26 0.27", "O#2": "-0.51 -0.15 -0.30", "O#3": "-0.16 0.02 0.13", "O#4": "-0.23 -0.19 -0.09", "Ti#5": "0.04 0.01 0.05"}, "changes_of_bonds_with_those_moves": {"N#1–O#2": 1.16, "N#1–O#3": -0.96, "N#1–Ti#5": 0.28, "N#1–Hf#6": -0.64}, "isotopes_in_r²SCAN": [{"change": "¹⁵N in place of ¹⁴N at N#1", "wavenumber_cm⁻¹": 843, "shift_cm⁻¹": -12.0}, {"change": "¹⁸O in place of ¹⁶O at O#2", "wavenumber_cm⁻¹": 847, "shift_cm⁻¹": -8.3}], "by_method_with_96_sites_cm⁻¹": {"r²SCAN": 857, "HSE06": 947, "PBEsol": 845, "RPBE": 834, "r²SCAN on a shifted 2×2×2 k-mesh": 857}, "methods'_range_as_%_of_their_mean": 13.0}], "light_atoms_in_r²SCAN": [{"atom": "N#1", "neighbours_Å": {"O#2": 1.396, "O#3": 1.432, "O#4": 1.444, "Ti#5": 2.303, "Hf#6": 2.834, "Hf#7": 2.88}, "principal_axes": [{"axis": "-0.42 -0.13 0.90", "force_constant_eV/Å²": 39.5, "own_wavenumber_cm⁻¹": 876, "quartiles_cm⁻¹": [690, 990, 990]}, {"axis": "-0.88 -0.19 -0.44", "force_constant_eV/Å²": 26.8, "own_wavenumber_cm⁻¹": 722, "quartiles_cm⁻¹": [480, 800, 860]}, {"axis": "-0.22 0.97 0.03", "force_constant_eV/Å²": 22.0, "own_wavenumber_cm⁻¹": 654, "quartiles_cm⁻¹": [490, 690, 780]}]}], "bonds_by_method_with_96_sites_Å": {"mean from N#1 to O#2, O#3 and O#4": {"r²SCAN": 1.425, "HSE06": 1.399, "PBEsol": 1.423, "RPBE": 1.436, "r²SCAN on a shifted 2×2×2 k-mesh": 1.425}}, "host_crystal": {"primitive_cell_Å": ["5.1136 0.0000 -0.0068", "0.0000 5.1816 0.0000", "-0.8647 0.0000 5.2237"], "supercell_matrices": {"144 sites": [[-1, 2, -1], [1, 2, 1], [2, -1, -1]], "96 sites": [[0, 0, -2], [2, 0, 1], [-1, -2, 0]]}}, "run_times": ["r²SCAN relaxation, force constants and local modes, in VASP, in the small cell (97 atoms): 3,630 s on 16 vCPUs (AMD EPYC).", "r²SCAN relaxation, force constants and local modes, in VASP, in the main cell (145 atoms): 9,356 s on 32 vCPUs (AMD EPYC).", "r²SCAN relaxation and displacements, in VASP, in the small cell (97 atoms): 2,641 s on 16 vCPUs (AMD EPYC).", "HSE06 relaxation and displacements, in VASP, in the small cell (97 atoms): 12,457 s on 32 vCPUs (AMD EPYC).", "PBEsol relaxation and displacements, in VASP, in the small cell (97 atoms): 2,025 s on 16 vCPUs (Intel Xeon).", "RPBE relaxation and displacements, in VASP, in the small cell (97 atoms): 1,949 s on 16 vCPUs (AMD EPYC).", "r²SCAN relaxation and displacements, in VASP, in the small cell, on a 2×2×2 k-mesh (97 atoms): 2,185 s on 32 vCPUs (AMD EPYC).", "r²SCAN single point at another spin, in VASP, in the small cell (97 atoms): 423 s on 32 vCPUs (AMD EPYC)."]}